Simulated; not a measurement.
{"formula": "AlCrSe3", "space_group": "Pnma", "property": "effective masses", "method": {"name": "r²SCAN without spin–orbit coupling or phonons, as the bare bands' conductivity masses, averaged over each edge's carriers at 300 K", "program": "The DFT code and BoltzTraP2 26.3.1", "known_error": "We have no test on magnets or on bands as narrow as its holes', whose masses depend strongly on the functional, and whose real carriers often hop as small polarons."}, "notes": ["A carrier's mass is the harmonic mean over directions.", "The distance to the next band is the least at one k-point, among the states within 0.1 eV of the edge.", "A density-of-states mass is that of one band with both spins which would hold as many carriers.", "The moments are held in their order, which a real crystal may have lost at 300 K. Another order, even of nearly the same energy, can halve or double a heavy mass.", "The remaining notes are on the crystal's structure and ground state.", "r²SCAN can choose the wrong magnetic order, or give one to a crystal that really has none."], "caution": "The crystal's structure or ground state is in some doubt; see the notes after the results.", "values": {"electron_mass_mₑ": 1.7, "electron_masses_by_direction_mₑ": {"along c": 1.2, "along b": 1.7, "along a": 2.7}, "electron_density_of_states_mass_mₑ": 1.1, "effective_density_of_conduction_states_at_300_K_per_cm3": 2.9e+19, "conduction_bottom_at": "Γ", "distance_to_the_next_conduction_band_of_its_spin_eV": 0.0, "distance_to_the_conduction_bottom_of_the_other_spin_eV": 0.73, "hole_mass_mₑ": 4.9, "hole_masses_by_direction_mₑ": {"along b": 2.8, "along a": 7.1, "along c": 9.2}, "hole_density_of_states_mass_mₑ": 5.1, "effective_density_of_valence_states_at_300_K_per_cm3": 2.9e+20, "valence_top_at": "Γ", "distance_to_the_next_valence_band_of_its_spin_eV": 0.0, "distance_to_the_valence_top_of_the_other_spin_eV": 0.08}, "structure": {"cell": {"a": 10.248, "b": 3.756, "c": 12.445}, "sites": [["Al", "4c", 0.2324, 0.25, 0.2072], ["Cr", "4c", 0.4038, 0.25, 0.8897], ["Se", "4c", 0.2656, 0.25, 0.3947], ["Se", "4c", 0.4077, 0.25, 0.6802], ["Se", "4c", 0.4252, 0.25, 0.0961]], "relaxed_in": "r²SCAN", "starting_structure": "a guess, made by putting other elements into another crystal's structure, and relaxing or resizing it with learned potentials"}, "ground_state": {"method": "r²SCAN", "program": "dft", "energy_above_hull_meV_per_atom": 0, "magnetic_order": "ferromagnetic", "kind_of_order_is_decided_in_this_method": false}, "notes_on_the_results": {"notes": ["The remaining notes are on the crystal's structure and ground state.", "The magnetic order is undecided, since the lowest states are too close to rank with confidence.", "Without a U, the gap in r²SCAN of a compound with moments on an open d shell can be several times too narrow."]}, "run_times": {"this_property": ["r²SCAN single point with band energies, 6 runs (20 atoms, 84 k-points, spin-polarised): from 66 s (bands at 32 k-points) to 2.1 min (bands at 320 k-points) on 16 vCPUs, summing to 8.6 min.", "BoltzTraP2, band interpolation and Boltzmann transport (20 atoms, 19 bands, 579 irreducible k-points): 15 s on 4 vCPUs (Intel Xeon).", "Together these used 2.3 vCPU-hours."]}}